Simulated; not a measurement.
{"formula": "NaAcP2S6", "space_group": "P-1", "property": "effective masses", "method": {"name": "r²SCAN without spin–orbit coupling or phonons, as the bare bands' conductivity masses, averaged over each edge's carriers at 300 K", "program": "The DFT code and BoltzTraP2 26.3.1", "known_error": "In our tests against HSE06 with spin–orbit coupling, r²SCAN's mean masses were 8% off for the electrons of 12 semiconductors and 13% off for the holes of nine, which were mostly too light."}, "notes": ["A carrier's mass is the harmonic mean over directions.", "The distance to the next band is the least at one k-point, among the states within 0.1 eV of the edge.", "Coordinates of k are in the reciprocal axes of the conventional cell.", "The remaining notes are on the crystal's structure and ground state.", "The gap in r²SCAN is typically 20 to 30% too narrow, by our tests."], "values": {"electron_mass_mₑ": 1.1, "electron_masses_by_direction_mₑ": {"at 14° from [01−1]": 0.7, "at 20° from [1−10]": 1.4, "at 15° from [111]": 1.6}, "electron_density_of_states_mass_mₑ": 1.1, "effective_density_of_conduction_states_at_300_K_per_cm3": 2.9e+19, "conduction_bottom_at": "zone-boundary point k = (0.5, 0, 0.5)", "distance_to_the_next_conduction_band_eV": 0.21, "hole_mass_mₑ": 2.6, "hole_masses_by_direction_mₑ": {"at 20° from [11−1]": 1.4, "at 9° from [101]": 3.1, "at 22° from [1−10]": 7.5}, "hole_density_of_states_mass_mₑ": 4.0, "effective_density_of_valence_states_at_300_K_per_cm3": 2e+20, "valence_top_at": "zone-boundary point k = (0.5, 0, 0.5)", "distance_to_the_next_valence_band_eV": 0.04}, "structure": {"cell": {"a": 7.18, "b": 7.402, "c": 9.582, "alpha": 87.76, "beta": 85.86, "gamma": 86.8}, "sites": [["Na", "2i", 0.0115, 0.0923, 0.2203], ["Ac", "2i", 0.4868, 0.6076, 0.2503], ["P", "2i", 0.1357, 0.5395, 0.536], ["P", "2i", 0.4399, 0.8935, 0.9393], ["S", "2i", 0.105, 0.536, 0.7477], ["S", "2i", 0.1868, 0.7842, 0.4471], ["S", "2i", 0.2124, 0.8087, 0.056], ["S", "2i", 0.321, 0.3364, 0.4685], ["S", "2i", 0.3497, 0.3047, 0.0624], ["S", "2i", 0.3846, 0.9997, 0.7496]], "relaxed_in": "r²SCAN", "starting_structure": "a guess, made by putting other elements into another crystal's structure, and relaxing or resizing it with learned potentials"}, "ground_state": {"method": "r²SCAN", "program": "dft", "energy_above_hull_meV_per_atom": 0, "magnetic_order": "none"}, "run_times": {"this_property": ["r²SCAN single point with band energies, 5 runs (20 atoms, 24 k-points): from 28 s (bands at 56 k-points) to 82 s (bands at 320 k-points) on 16 vCPUs (Intel Xeon), summing to 5.1 min.", "BoltzTraP2, band interpolation and Boltzmann transport (20 atoms, 8 bands, 580 irreducible k-points): 6 s on 4 vCPUs (AMD EPYC).", "Together these used 83 vCPU-minutes."]}}